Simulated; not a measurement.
{"material": "Fd-3m Co₃O₄(110) on P-4m2 AlGaAs₂(112) [zincblende (110)]", "family": "junctions of semiconductors and insulators", "design": {"substrate": "AlGaAs2", "film": "Co3O4", "fit": 1}, "method": "One abrupt interface between two stoichiometric slabs in vacuum, at 0 K, with the film strained to the substrate. Indices are on the axes of each space group's standard setting. Each crystal was relaxed beforehand in r²SCAN+rVV10 in VASP. The learned potential PET-MAD ranked its faces and endings, and with D3 chose the arrangement, and but for magnetic metals and some other magnets set the film's thinning and inner displacements and each slab's far face, which DFT holds as they are. r²SCAN+rVV10 in our DFT code (PAW, 480 eV, dipole correction) relaxed up to 6 Å on each side of the interface, and the same atoms of each slab alone, for up to three pairs of endings. The values are those of the pair with the highest work of separation less the cost of its two cuts, which is the potential's less what the bare slabs gain in DFT. Band edges are those of the unstrained bulk crystals in HSE06, plus any spin–orbit shift from r²SCAN in VASP, lined up by the atoms' potentials in each slab's middle, and followed to the interface along any field there.", "check_against_measurements": {"summary": "The valence offsets were compared with published measurements on 103 pairs, whatever face was measured, and the conduction offsets on 40, many of them derived from measured gaps. They were 0.91 and 0.93 eV off (root mean square). Half of the valence offsets were within 0.38 eV, but 19 missed by over 1 eV, and the worst by 3.9 eV. Sorted afterwards, those with a face that is said to be made neutral by a partly filled plane, or with a warning of a field, did no better than predicting no change, and those with a gap of over 6 eV were about 1.2 eV off. The work and the dipole are unchecked. About a fifth of the library was added after this comparison: most of its magnets, ordered alloys and semimetals, every crystal of over 24 atoms, and those with Pr, Nd or a noble gas.", "properties": {"valence offset": {"bar": "missed, with a mean error in a change of 0.92 eV, against a bar of 0.35 and 1.76 for predicting no change", "least_change_taken_as_resolved": "0.95 eV"}, "conduction offset": {"bar": "missed, with a mean error in a change of 0.70 eV, against a bar of 0.35 and 1.42 for predicting no change", "least_change_taken_as_resolved": "0.95 eV"}}}, "known_limit": "Our DFT code often warns that a k-mesh, which is shifted off Γ, lacks the crystal's symmetry. For 107 bulk crystals with that warning, the HSE06 gaps were within 0.1 eV of VASP's. Its effect on the slabs is untested.", "warnings": ["HSE06 can miss a magnet's gap by over 1 eV. It makes those of iron(III)'s and chromium(III)'s oxides too wide, and those of manganese(II)'s compounds too narrow.", "AlGaAs₂ is a small ordered cell, which stands for a crystal whose mixed atoms are usually disordered. Its gap and band edges may differ from a random one's by a few tenths of an eV.", "Nothing tests how far the two crystals would react in time, or whether this interface could be grown. Other faces, endings or oxygen contents can give very different values."], "caution": "Some of these results are doubtful; see the notes after them.", "substrate": {"formula": "AlGaAs2", "space_group": "P-4m2", "lattice_lengths_A": [3.996, 3.996, 5.672], "face": "(112)", "cells_in_the_ending": 1, "outer_planes_before_relaxing": "AlGaAs₂, AlGaAs₂ at 2.0 Å", "on_the_relaxed_bare_face": "each element's outermost atom lies at a depth of 0.0 Å for As, 0.7 Å for Ga and 0.7 Å for Al", "hse06_gap_eV": 1.75, "r2scan_rvv10_gap_without_spin_orbit_coupling_eV": 1.46, "spin_orbit_coupling_included": true, "bare_ionisation_energy_eV": 5.47, "bare_electron_affinity_eV": 3.72}, "film": {"formula": "Co3O4", "space_group": "Fd-3m", "lattice_lengths_A": [8.024, 8.024, 8.024], "face": "(110)", "cells_in_the_ending": 1, "outer_planes_before_relaxing": "CoO₂, Co₄O₄ at 1.6 Å, Co₂O₄ at 3.0 Å (the cut goes through a plane of Co₂O₄, and leaves it partly filled, with CoO₂)", "on_the_relaxed_bare_face": "each element's outermost atom lies at a depth of 0.0 Å for O and 0.1 Å for Co", "space_group_note": "The group is that without the spins. The cell was relaxed in a magnetic order of lower symmetry.", "note": "The lattice lengths are the unstrained crystal's, and the bare levels the strained film's.", "hse06_gap_eV": 3.2, "r2scan_rvv10_gap_without_spin_orbit_coupling_eV": 1.04, "spin_orbit_coupling_included": false, "bare_ionisation_energy_eV": 6.85, "bare_electron_affinity_eV": 3.65}, "fit": "1 cell of Co₃O₄(110) on 1 of AlGaAs₂(112), with [1-10] along [1-10], in 45.2 Å² and 156 atoms; the film is strained by −0.2% and −0.4% in the plane and +0.3% along its normal", "values": {"valence_offset_eV": -1.61, "conduction_offset_eV": -0.16, "work_of_separation_J_per_m2": 1.86, "shortest_distance_across_A": 1.78, "interface_dipole_eV": -0.22, "alignment": "staggered (type II), with the lower conduction edge in Co₃O₄ and the higher valence edge in AlGaAs₂"}, "standard_errors": {}, "definitions": {"valence_offset_eV": "The film's valence edge less the substrate's.", "conduction_offset_eV": "The film's conduction edge less the substrate's.", "work_of_separation_J_per_m2": "The energy to part the interface into two relaxed slabs, with the film still strained.", "shortest_distance_across_A": "The shortest distance between an atom of the substrate and one of the film.", "interface_dipole_eV": "How far joining raises the film's levels against the substrate's, from where a common vacuum level puts them."}, "search": ["the learned potential PET-MAD, with D3's dispersion, relaxed 32 placings, and has a work of separation of 1.72 J/m² for this one", "AlGaAs₂ ends, before relaxing and in one cell of its face, in AlGaAs₂, AlGaAs₂ at 2.0 Å", "Co₃O₄ ends, before relaxing and in one cell of its face, in CoO₂, Co₄O₄ at 1.6 Å, Co₂O₄ at 3.0 Å (the cut goes through a plane of Co₂O₄, and leaves it partly filled, with CoO₂)", "AlGaAs₂'s indices are on its ordered cell's axes, and its (112) is the (110) face of its parent zincblende", "the potential has no spin, and was given Ni in place of Co", "in the search, magnetic Co₃O₄ kept its bulk's structure throughout"], "other_endings": [], "bonding": "shortest distance across 1.78 Å (O–Al, the film's atom first); contacts within 1.17 times their covalent radii and 0.7 Å of both atoms' shortest: O–Al 2.2 per nm² at 1.78 Å, O–Ga 2.2 per nm² at 1.94 Å, Co–As 4.4 per nm² at 2.59–2.64 Å", "magnetism": ["bulk Co₃O₄ is antiferromagnetic, with 2.5 µB on Co, which came lowest from 2 collinear starts in VASP's r²SCAN before it was relaxed, by 16 meV for each magnetic atom; longer and non-collinear orders weren't tried, and the real crystal's may differ", "in our DFT code's spheres, which differ from VASP's, its magnetic atoms nearest the interface have 2.3 to 2.5 µB on Co, against 2.1 to 2.3 µB on Co at the bare face; inside the slab they have 2.3 µB on Co", "Co₃O₄'s cells are counted as magnetic ones, and its slab's moments needn't cancel", "with spins started as in the bulk, the joined cell has 6.0 µB, and its parts 4.0"], "moments_of_the_structures_atoms_bohr_magnetons": [0.0, 0.0, 0.0, 0.0, 0.0, 0.0, -0.0, 0.0, 0.0, 0.0, 0.0, 0.0, 0.0, -0.0, 0.0, 0.0, 0.0, 0.0, 0.0, 0.0, 0.0, 0.0, -0.0, 0.0, -0.0, 0.0, 0.0, 0.0, 0.0, -0.0, 0.0, 0.0, 0.01, 0.0, 0.0, -0.0, 0.0, 0.0, -0.0, 0.01, -0.02, 0.0, 0.0, 0.04, 0.51, 2.57, 0.16, 2.6, -2.31, -0.21, -0.21, 0.06, 0.22, 0.06, 0.22, -0.09, 0.08, 0.1, -0.0, 0.07, -0.05, 2.33, -2.31, 0.0, 0.0, -0.05, 0.05, -0.05, 0.05, -0.04, 0.05, 0.0, -0.0, 0.05, -0.05, 2.32, -2.32, 0.0, 0.0, -0.05, 0.05, -0.05, 0.05, -0.05, 0.05, 0.0, 0.0, 0.05, -0.05, 2.32, -2.32, 0.0, 0.0, -0.05, 0.05, -0.05, 0.05, -0.05, 0.05, -0.0, 0.0, 0.05, -0.05, 2.32, -2.32, 0.0, 0.0, -0.05, 0.05, -0.05, 0.05, -0.05, 0.05, -0.0, 0.0, 0.05, -0.05, 2.32, -2.32, 0.0, 0.0, -0.05, 0.05, -0.05, 0.05, -0.05, 0.05, 0.0, 0.0, 0.05, -0.05, 2.33, -2.31, 0.0, 0.01, -0.04, 0.05, -0.04, 0.05, -0.04, 0.07, -0.02, 0.12, 0.01, 0.01, 2.46, -2.34, 0.11, 0.86, -0.08, 0.23, -0.05, 0.2, -0.01, 0.02, 0.04], "structure": {"cell_A": [[5.651, 0.0, 0.0], [0.0, 8.007, 0.0], [0.0, 0.0, 57.6]], "symbols": "As Ga Al As As Ga Al As As Ga Al As As Ga Al As As Ga Al As As Ga Al As As Ga Al As As Ga Al As As Ga Al As As Ga Al As As Ga Al As O Co O Co Co Co Co O O O O O O Co Co O O Co Co Co Co O O O O O O Co Co O O Co Co Co Co O O O O O O Co Co O O Co Co Co Co O O O O O O Co Co O O Co Co Co Co O O O O O O Co Co O O Co Co Co Co O O O O O O Co Co O O Co Co Co Co O O O O O O Co Co O O Co Co Co Co O O O O O Co O", "substrate_atoms": 44, "positions_from_the_learned_potential_A": [[4.04, 1.96, 6.52], [5.23, 3.95, 7.2], [5.23, 7.97, 7.19], [4.07, 5.96, 6.53], [1.42, 7.96, 8.76], [2.84, 1.95, 8.68], [2.84, 5.96, 8.65], [1.42, 3.96, 8.78], [4.21, 5.95, 10.72], [5.63, 7.95, 10.77], [5.64, 3.96, 10.77], [4.22, 1.96, 10.74], [1.41, 3.95, 12.75], [2.83, 5.95, 12.75], [2.83, 1.95, 12.75], [1.41, 7.96, 12.75], [4.24, 1.96, 14.75], [0.0, 3.96, 14.75], [0.0, 7.96, 14.75], [4.24, 5.96, 14.76], [1.41, 7.97, 16.75], [2.83, 1.96, 16.76], [2.83, 5.97, 16.76], [1.41, 3.97, 16.76], [4.24, 5.97, 18.76], [0.0, 7.98, 18.76], [0.0, 3.97, 18.76], [4.24, 1.97, 18.76], [1.41, 3.98, 20.76], [2.83, 5.98, 20.76], [2.83, 1.98, 20.76], [1.41, 7.99, 20.76], [4.24, 1.97, 22.74], [5.65, 3.98, 22.76], [5.65, 7.98, 22.76], [4.22, 5.98, 22.79], [1.43, 7.97, 24.73], [2.85, 1.98, 24.78], [2.84, 5.95, 24.83], [1.39, 3.97, 24.74], [4.15, 5.98, 26.94], [5.51, 0.19, 26.6], [5.46, 3.88, 26.63], [3.96, 1.99, 26.93], [3.66, 0.2, 51.08], [3.66, 2.1, 50.94], [3.66, 4.0, 50.79], [3.66, 7.1, 49.51], [0.84, 1.1, 49.51], [2.25, 4.1, 49.51], [5.07, 4.1, 49.51], [4.93, 2.2, 49.51], [5.22, 6.0, 49.51], [2.39, 2.2, 49.51], [2.1, 6.0, 49.51], [3.66, 4.0, 48.24], [0.84, 4.2, 48.24], [0.84, 6.1, 48.09], [3.66, 2.1, 48.09], [3.66, 0.2, 47.94], [0.84, 8.0, 47.94], [0.84, 3.1, 46.67], [3.66, 5.1, 46.67], [5.07, 0.1, 46.67], [2.25, 0.1, 46.67], [2.1, 6.21, 46.67], [2.39, 2.0, 46.67], [5.22, 6.21, 46.67], [4.93, 2.0, 46.67], [0.84, 8.0, 45.39], [3.66, 0.2, 45.39], [3.66, 2.1, 45.24], [0.84, 6.1, 45.24], [0.84, 4.2, 45.1], [3.66, 4.0, 45.1], [3.66, 7.1, 43.82], [0.84, 1.1, 43.82], [2.25, 4.1, 43.82], [5.07, 4.1, 43.82], [4.93, 2.2, 43.82], [5.22, 6.0, 43.82], [2.39, 2.2, 43.82], [2.1, 6.0, 43.82], [3.66, 4.0, 42.54], [0.84, 4.2, 42.54], [0.84, 6.1, 42.4], [3.66, 2.1, 42.4], [3.66, 0.2, 42.25], [0.84, 8.0, 42.25], [0.84, 3.1, 40.97], [3.66, 5.1, 40.97], [5.07, 0.1, 40.97], [2.25, 0.1, 40.97], [2.1, 6.21, 40.97], [2.39, 2.0, 40.97], [5.22, 6.21, 40.97], [4.93, 2.0, 40.97], [0.84, 8.0, 39.7], [3.66, 0.2, 39.7], [3.66, 2.1, 39.55], [0.84, 6.1, 39.55], [0.84, 4.2, 39.4], [3.66, 4.0, 39.4], [3.66, 7.1, 38.13], [0.84, 1.1, 38.13], [2.25, 4.1, 38.13], [5.07, 4.1, 38.13], [4.93, 2.2, 38.13], [5.22, 6.0, 38.13], [2.39, 2.2, 38.13], [2.1, 6.0, 38.13], [3.66, 4.0, 36.85], [0.84, 4.2, 36.85], [0.84, 6.1, 36.7], [3.66, 2.1, 36.7], [3.66, 0.2, 36.56], [0.84, 8.0, 36.56], [0.84, 3.1, 35.28], [3.66, 5.1, 35.28], [5.07, 0.1, 35.28], [2.25, 0.1, 35.28], [2.1, 6.21, 35.28], [2.39, 2.0, 35.28], [5.22, 6.21, 35.28], [4.93, 2.0, 35.28], [0.84, 8.0, 34.0], [3.66, 0.2, 34.0], [3.66, 2.1, 33.86], [0.84, 6.1, 33.86], [0.84, 4.2, 33.71], [3.66, 4.0, 33.71], [3.66, 7.1, 32.43], [0.84, 1.1, 32.43], [2.25, 4.1, 32.43], [5.07, 4.1, 32.43], [4.93, 2.2, 32.43], [5.22, 6.0, 32.43], [2.39, 2.2, 32.43], [2.1, 6.0, 32.43], [3.66, 4.0, 31.16], [0.84, 4.2, 31.16], [0.84, 6.1, 31.01], [3.66, 2.1, 31.01], [3.66, 0.2, 30.86], [0.84, 8.0, 30.86], [0.84, 3.1, 29.59], [3.66, 5.1, 29.59], [5.07, 0.1, 29.59], [2.25, 0.1, 29.59], [2.1, 6.21, 29.59], [2.39, 2.0, 29.59], [5.22, 6.21, 29.59], [4.93, 2.0, 29.59], [0.84, 8.0, 28.31], [0.84, 6.1, 28.16], [0.84, 4.2, 28.02]], "relaxed_positions_A": [[4.04, 1.96, 6.52], [5.23, 3.95, 7.2], [5.23, 7.97, 7.19], [4.07, 5.96, 6.53], [1.42, 7.96, 8.76], [2.84, 1.95, 8.68], [2.84, 5.96, 8.65], [1.42, 3.96, 8.78], [4.21, 5.95, 10.72], [5.63, 7.95, 10.77], [5.64, 3.96, 10.77], [4.22, 1.96, 10.74], [1.41, 3.95, 12.75], [2.83, 5.95, 12.75], [2.83, 1.95, 12.75], [1.41, 7.96, 12.75], [4.24, 1.96, 14.75], [0.0, 3.96, 14.75], [0.0, 7.96, 14.75], [4.24, 5.96, 14.76], [1.41, 7.97, 16.75], [2.83, 1.96, 16.76], [2.83, 5.97, 16.76], [1.41, 3.97, 16.76], [4.24, 5.97, 18.76], [0.0, 7.98, 18.76], [0.0, 3.97, 18.76], [4.24, 1.97, 18.76], [1.41, 3.98, 20.76], [2.83, 5.98, 20.76], [2.83, 1.98, 20.76], [1.41, 7.99, 20.76], [4.24, 1.95, 22.76], [5.65, 3.96, 22.75], [5.65, 7.95, 22.76], [4.23, 5.96, 22.78], [1.43, 7.92, 24.75], [2.84, 1.95, 24.79], [2.84, 5.91, 24.81], [1.39, 3.93, 24.76], [4.14, 5.9, 26.94], [5.49, 0.13, 26.58], [5.52, 3.84, 26.68], [3.98, 1.95, 26.94], [3.67, 0.24, 51.05], [3.67, 2.14, 50.91], [3.67, 4.04, 50.76], [3.67, 7.14, 49.48], [0.84, 1.14, 49.48], [2.26, 4.14, 49.48], [5.08, 4.14, 49.48], [4.94, 2.24, 49.48], [5.23, 6.04, 49.48], [2.4, 2.24, 49.48], [2.11, 6.04, 49.48], [3.67, 4.04, 48.21], [0.84, 4.24, 48.21], [0.84, 6.14, 48.06], [3.67, 2.14, 48.06], [3.67, 0.24, 47.91], [0.84, 8.04, 47.91], [0.84, 3.14, 46.64], [3.67, 5.14, 46.64], [5.08, 0.14, 46.64], [2.26, 0.14, 46.64], [2.11, 6.24, 46.64], [2.4, 2.04, 46.64], [5.23, 6.24, 46.64], [4.94, 2.04, 46.64], [0.84, 8.04, 45.36], [3.67, 0.24, 45.36], [3.67, 2.14, 45.21], [0.84, 6.14, 45.21], [0.84, 4.24, 45.07], [3.67, 4.04, 45.07], [3.67, 7.14, 43.79], [0.84, 1.14, 43.79], [2.26, 4.14, 43.79], [5.08, 4.14, 43.79], [4.94, 2.24, 43.79], [5.23, 6.04, 43.79], [2.4, 2.24, 43.79], [2.11, 6.04, 43.79], [3.67, 4.04, 42.51], [0.84, 4.24, 42.51], [0.84, 6.14, 42.37], [3.67, 2.14, 42.37], [3.67, 0.24, 42.22], [0.84, 8.04, 42.22], [0.84, 3.14, 40.94], [3.67, 5.14, 40.94], [5.08, 0.14, 40.94], [2.26, 0.14, 40.94], [2.11, 6.24, 40.94], [2.4, 2.04, 40.94], [5.23, 6.24, 40.94], [4.94, 2.04, 40.94], [0.84, 8.04, 39.67], [3.67, 0.24, 39.67], [3.67, 2.14, 39.52], [0.84, 6.14, 39.52], [0.84, 4.24, 39.37], [3.67, 4.04, 39.37], [3.67, 7.14, 38.1], [0.84, 1.14, 38.1], [2.26, 4.14, 38.1], [5.08, 4.14, 38.1], [4.94, 2.24, 38.1], [5.23, 6.04, 38.1], [2.4, 2.24, 38.1], [2.11, 6.04, 38.1], [3.67, 4.04, 36.82], [0.84, 4.24, 36.82], [0.84, 6.14, 36.67], [3.67, 2.14, 36.67], [3.67, 0.24, 36.53], [0.84, 8.04, 36.53], [0.84, 3.14, 35.25], [3.67, 5.14, 35.25], [5.08, 0.14, 35.25], [2.26, 0.14, 35.25], [2.11, 6.24, 35.25], [2.4, 2.04, 35.25], [5.23, 6.24, 35.25], [4.94, 2.04, 35.25], [0.84, 8.04, 33.97], [3.67, 0.24, 33.97], [3.67, 2.14, 33.83], [0.84, 6.14, 33.83], [0.84, 4.24, 33.68], [3.67, 4.04, 33.68], [3.67, 7.15, 32.41], [0.85, 1.16, 32.41], [2.26, 4.14, 32.4], [5.08, 4.14, 32.4], [4.92, 2.25, 32.42], [5.23, 6.03, 32.43], [2.41, 2.25, 32.41], [2.12, 6.03, 32.42], [3.67, 4.06, 31.08], [0.85, 4.23, 31.14], [0.84, 6.13, 31.02], [3.67, 2.15, 30.97], [3.65, 0.25, 30.83], [0.82, 8.0, 30.93], [0.87, 3.06, 29.61], [3.63, 5.19, 29.43], [5.07, 0.16, 29.64], [2.27, 0.16, 29.55], [2.07, 6.25, 29.57], [2.35, 1.99, 29.69], [5.19, 6.26, 29.68], [5.03, 2.01, 29.73], [0.78, 7.99, 28.27], [0.73, 6.07, 28.25], [0.86, 4.22, 28.1]], "largest_force_eV_per_A": 0.316}, "notes_on_the_results": {"warnings": ["Alone, the slab of Co₃O₄ has states deep in its gap, as a face that isn't fully reconstructed does. Its bare levels, the dipole and the work may therefore be far from a real surface's, and so may the line-up where the crystals hardly bond.", "Relaxation hadn't settled in the joined cell (0.32 eV/Å) and the film alone (1.07 eV/Å)."]}, "run_times": ["structure search with the learned potential PET-MAD and D3 (156 atoms): 402 s on 16 vCPUs (Intel Xeon).", "r²SCAN+rVV10 potentials and edges of a bulk crystal in our DFT code, 2 runs (4 to 14 atoms): 7 to 15 s each on 16 vCPUs (AMD EPYC, Intel Xeon).", "HSE06 band edges of a bulk crystal in our DFT code, 2 runs (4 to 14 atoms): 9 to 31 s each on 16 vCPUs (AMD EPYC).", "r²SCAN+rVV10 relaxation of a slab in our DFT code, 7 runs (44 to 156 atoms): 37 to 4,376 s each on 16 vCPUs (AMD EPYC).", "r²SCAN+rVV10 single point of a slab in our DFT code (156 atoms): 1,713 s on 60 vCPUs (Intel Xeon).", "r²SCAN+rVV10 single point of a slab in our DFT code, 2 runs (44 to 112 atoms): 29 to 598 s each on 16 vCPUs (AMD EPYC, Intel Xeon)."]}